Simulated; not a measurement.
{"material": "Fm-3m Rb₂TeCl₆(110) on I-42d CuAlS₂(110)", "family": "junctions of semiconductors and insulators", "design": {"substrate": "CuAlS2", "film": "Rb2TeCl6", "fit": 1}, "method": "One abrupt interface between two stoichiometric slabs in vacuum, at 0 K, with the film strained to the substrate. Indices are on the axes of each space group's standard setting. Each crystal was relaxed beforehand in r²SCAN+rVV10 in VASP. The learned potential PET-MAD ranked its faces and endings, and with D3 chose the arrangement, and but for magnetic metals and some other magnets set the film's thinning and inner displacements and each slab's far face, which DFT holds as they are. r²SCAN+rVV10 in our DFT code (PAW, 480 eV, dipole correction) relaxed up to 6 Å on each side of the interface, and the same atoms of each slab alone, for up to three pairs of endings. The values are those of the pair with the highest work of separation less the cost of its two cuts, which is the potential's less what the bare slabs gain in DFT. Band edges are those of the unstrained bulk crystals in HSE06, plus any spin–orbit shift from r²SCAN in VASP, lined up by the atoms' potentials in each slab's middle, and followed to the interface along any field there.", "check_against_measurements": {"summary": "The valence offsets were compared with published measurements on 103 pairs, whatever face was measured, and the conduction offsets on 40, many of them derived from measured gaps. They were 0.91 and 0.93 eV off (root mean square). Half of the valence offsets were within 0.38 eV, but 19 missed by over 1 eV, and the worst by 3.9 eV. Sorted afterwards, those with a face that is said to be made neutral by a partly filled plane, or with a warning of a field, did no better than predicting no change, and those with a gap of over 6 eV were about 1.2 eV off. The work and the dipole are unchecked. About a fifth of the library was added after this comparison: most of its magnets, ordered alloys and semimetals, every crystal of over 24 atoms, and those with Pr, Nd or a noble gas.", "properties": {"valence offset": {"bar": "missed, with a mean error in a change of 0.92 eV, against a bar of 0.35 and 1.76 for predicting no change", "least_change_taken_as_resolved": "0.95 eV"}, "conduction offset": {"bar": "missed, with a mean error in a change of 0.70 eV, against a bar of 0.35 and 1.42 for predicting no change", "least_change_taken_as_resolved": "0.95 eV"}}}, "known_limit": "Our DFT code often warns that a k-mesh, which is shifted off Γ, lacks the crystal's symmetry. For 107 bulk crystals with that warning, the HSE06 gaps were within 0.1 eV of VASP's. Its effect on the slabs is untested.", "warnings": ["Nothing tests how far the two crystals would react in time, or whether this interface could be grown. Other faces, endings or oxygen contents can give very different values."], "caution": "Some of these results are doubtful; see the notes after them.", "substrate": {"formula": "CuAlS2", "space_group": "I-42d", "lattice_lengths_A": [5.277, 5.277, 10.446], "face": "(110)", "cells_in_the_ending": 1, "outer_planes_before_relaxing": "CuAlS₂, CuAlS₂ at 1.9 Å", "on_the_relaxed_bare_face": "each element's outermost atom lies at a depth of 0.0 Å for S, 0.9 Å for Cu and 0.9 Å for Al", "hse06_gap_eV": 3.14, "r2scan_rvv10_gap_without_spin_orbit_coupling_eV": 2.24, "spin_orbit_coupling_included": true, "bare_ionisation_energy_eV": 6.41, "bare_electron_affinity_eV": 3.27}, "film": {"formula": "Rb2TeCl6", "space_group": "Fm-3m", "lattice_lengths_A": [10.144, 10.144, 10.144], "face": "(110)", "cells_in_the_ending": 1, "outer_planes_before_relaxing": "Cl₂, Rb₂TeCl₂ at 1.8 Å (the cut goes through a plane of Cl₄, and leaves it partly filled, with Cl₂)", "on_the_relaxed_bare_face": "each element's outermost atom lies at a depth of 0.0 Å for Cl, 1.6 Å for Te and 1.9 Å for Rb", "note": "The lattice lengths are the unstrained crystal's, and the bare levels the strained film's.", "hse06_gap_eV": 3.07, "r2scan_rvv10_gap_without_spin_orbit_coupling_eV": 2.66, "spin_orbit_coupling_included": true, "bare_ionisation_energy_eV": 6.97, "bare_electron_affinity_eV": 3.89}, "fit": "1 cell of Rb₂TeCl₆(110) on 2 of CuAlS₂(110), with [1-10] along [1-10], in 78.0 Å² and 134 atoms; the film is strained by +4.0% and +3.0% in the plane and −1.8% along its normal", "values": {"valence_offset_eV": -1.82, "conduction_offset_eV": -1.88, "work_of_separation_J_per_m2": 0.36, "shortest_distance_across_A": 2.28, "interface_dipole_eV": -1.26, "alignment": "staggered (type II), with the lower conduction edge in Rb₂TeCl₆ and the higher valence edge in CuAlS₂"}, "standard_errors": {}, "definitions": {"valence_offset_eV": "The film's valence edge less the substrate's.", "conduction_offset_eV": "The film's conduction edge less the substrate's.", "work_of_separation_J_per_m2": "The energy to part the interface into two relaxed slabs, with the film still strained.", "shortest_distance_across_A": "The shortest distance between an atom of the substrate and one of the film.", "interface_dipole_eV": "How far joining raises the film's levels against the substrate's, from where a common vacuum level puts them."}, "search": ["the learned potential PET-MAD, with D3's dispersion, relaxed 32 placings, and has a work of separation of 0.41 J/m² for this one", "CuAlS₂ ends, before relaxing and in one cell of its face, in CuAlS₂, CuAlS₂ at 1.9 Å", "Rb₂TeCl₆ ends, before relaxing and in one cell of its face, in Cl₂, Rb₂TeCl₂ at 1.8 Å (the cut goes through a plane of Cl₄, and leaves it partly filled, with Cl₂)"], "other_endings": [], "bonding": "shortest distance across 2.28 Å (Cl–Al, the film's atom first); contacts within 1.17 times their covalent radii and 0.7 Å of both atoms' shortest: Cl–Al 1.3 per nm² at 2.28 Å, Rb–S 2.6 per nm² at 3.32–3.45 Å", "structure": {"cell_A": [[4.338, 6.073, 0.0], [-8.5, 6.073, 0.0], [0.0, 0.0, 53.76]], "symbols": "S Cu Al S S Cu Al S S Cu Al S S Cu Al S S Cu Al S S Cu Al S S Cu Al S S Cu Al S S Cu Al S S Cu Al S S Cu Al S S Cu Al S S Cu Al S S Cu Al S S Cu Al S S Cu Al S S Cu Al S S Cu Al S S Cu Al S S Cu Al S Cl Cl Rb Rb Te Cl Cl Cl Cl Cl Cl Rb Rb Te Cl Cl Cl Cl Cl Cl Rb Rb Te Cl Cl Cl Cl Cl Cl Rb Rb Te Cl Cl Cl Cl Cl Cl Rb Rb Te Cl Cl Cl Cl Cl Cl Rb Rb Te Cl Cl Cl Cl", "substrate_atoms": 80, "positions_from_the_learned_potential_A": [[-1.0, 5.33, 6.93], [-5.64, 6.25, 7.84], [-3.41, 9.49, 7.85], [-5.28, 8.42, 7.3], [0.04, 2.18, 9.11], [-1.89, 5.83, 8.95], [2.13, 3.02, 9.13], [2.25, 5.28, 9.2], [-5.29, 8.34, 11.0], [-3.12, 9.09, 10.96], [-5.27, 6.08, 11.0], [-0.98, 5.32, 11.03], [2.21, 5.33, 12.84], [2.17, 3.04, 12.87], [-2.08, 6.07, 12.87], [0.01, 2.26, 12.89], [-1.03, 5.29, 14.71], [-5.29, 6.07, 14.73], [-3.12, 9.11, 14.73], [-5.25, 8.37, 14.76], [0.04, 2.3, 16.58], [-2.08, 6.07, 16.6], [2.17, 3.04, 16.6], [2.18, 5.29, 16.62], [-5.28, 8.33, 18.44], [-3.12, 9.11, 18.47], [-5.29, 6.07, 18.47], [-1.0, 5.33, 18.49], [2.21, 5.33, 20.32], [2.15, 3.04, 20.38], [-2.06, 6.08, 20.35], [-0.01, 2.27, 20.35], [-0.98, 5.28, 22.17], [-5.12, 5.89, 22.29], [-3.12, 9.1, 22.22], [-5.22, 8.26, 22.17], [0.02, 2.35, 24.02], [4.04, 6.26, 23.5], [1.89, 3.38, 23.42], [2.28, 5.27, 24.36], [-7.42, 5.33, 6.93], [0.78, 6.25, 7.84], [-1.33, 3.42, 7.85], [-3.2, 2.35, 7.3], [-2.04, 8.26, 9.11], [-3.97, 11.91, 8.95], [0.05, 9.09, 9.13], [-4.16, 5.28, 9.2], [1.13, 8.34, 11.0], [-1.04, 3.02, 10.96], [1.15, 6.08, 11.0], [-7.4, 5.32, 11.03], [-4.21, 5.33, 12.84], [0.09, 9.11, 12.87], [4.34, 6.07, 12.87], [-2.07, 8.33, 12.89], [-3.11, 11.37, 14.71], [1.13, 6.07, 14.73], [-1.04, 3.04, 14.73], [-3.17, 2.3, 14.76], [-2.04, 8.37, 16.58], [4.34, 6.07, 16.6], [0.09, 9.11, 16.6], [-4.24, 5.29, 16.62], [1.14, 8.33, 18.44], [-1.04, 3.04, 18.47], [1.13, 6.07, 18.47], [-7.42, 5.33, 18.49], [-4.19, 5.3, 20.29], [0.09, 9.08, 20.35], [-8.49, 6.08, 20.33], [-2.07, 8.33, 20.34], [-7.36, 5.29, 22.11], [1.28, 5.89, 22.4], [-1.12, 3.01, 22.21], [1.12, 8.28, 22.22], [-2.12, 8.38, 24.07], [-2.39, 6.13, 23.71], [-4.36, 3.18, 23.96], [-4.36, 5.33, 24.3], [-5.46, 8.4, 46.83], [-7.56, 5.48, 46.83], [0.12, 2.22, 44.91], [-4.63, 5.6, 44.9], [-4.35, 9.98, 45.2], [-2.27, 8.51, 45.08], [2.07, 5.39, 45.07], [-3.31, 2.47, 43.45], [-1.22, 5.36, 43.45], [-3.31, 11.43, 43.32], [-5.38, 8.52, 43.32], [-2.21, 8.47, 41.61], [2.03, 5.42, 41.61], [-2.26, 3.91, 41.61], [-0.19, 2.41, 41.56], [-4.33, 5.41, 41.56], [-5.42, 8.5, 39.85], [-3.26, 11.46, 39.85], [-1.18, 5.39, 39.84], [-3.34, 2.42, 39.84], [-0.11, 2.38, 38.09], [-4.4, 5.44, 38.09], [-4.34, 9.98, 38.09], [-2.24, 8.51, 38.08], [2.07, 5.39, 38.09], [-3.34, 2.42, 36.33], [-1.18, 5.39, 36.33], [-3.27, 11.47, 36.32], [-5.42, 8.5, 36.32], [-2.19, 8.45, 34.56], [2.01, 5.44, 34.56], [-2.26, 3.91, 34.56], [-0.16, 2.44, 34.56], [-4.35, 5.39, 34.56], [-5.42, 8.5, 32.81], [-3.26, 11.46, 32.8], [-1.18, 5.39, 32.8], [-3.34, 2.42, 32.8], [-0.1, 2.3, 31.17], [-4.46, 5.44, 31.2], [-4.35, 9.98, 31.03], [-2.32, 8.43, 31.02], [2.09, 5.45, 31.09], [-3.37, 2.49, 29.29], [-1.17, 5.24, 29.42], [-3.27, 11.43, 29.17], [-5.47, 8.6, 29.18], [-2.17, 8.46, 27.59], [2.02, 5.57, 27.7], [-2.21, 4.02, 27.61], [-0.24, 2.45, 27.72], [-4.16, 5.61, 27.87], [-0.99, 5.56, 26.02], [0.91, 8.26, 25.72]], "relaxed_positions_A": [[-1.0, 5.33, 6.93], [-5.64, 6.25, 7.84], [-3.41, 9.49, 7.85], [-5.28, 8.42, 7.3], [0.04, 2.18, 9.11], [-1.89, 5.83, 8.95], [2.13, 3.02, 9.13], [2.25, 5.28, 9.2], [-5.29, 8.34, 11.0], [-3.12, 9.09, 10.96], [-5.27, 6.08, 11.0], [-0.98, 5.32, 11.03], [2.21, 5.33, 12.84], [2.17, 3.04, 12.87], [-2.08, 6.07, 12.87], [0.01, 2.26, 12.89], [-1.03, 5.29, 14.71], [-5.29, 6.07, 14.73], [-3.12, 9.11, 14.73], [-5.25, 8.37, 14.76], [0.04, 2.3, 16.58], [-2.08, 6.07, 16.6], [2.17, 3.04, 16.6], [2.18, 5.29, 16.62], [-5.28, 8.33, 18.44], [-3.12, 9.11, 18.47], [-5.29, 6.07, 18.47], [-1.0, 5.33, 18.49], [2.21, 5.34, 20.33], [2.15, 3.03, 20.37], [-2.06, 6.08, 20.34], [-0.02, 2.27, 20.36], [-0.99, 5.28, 22.17], [-5.14, 5.93, 22.29], [-3.12, 9.11, 22.22], [-5.22, 8.28, 22.19], [0.01, 2.36, 24.05], [4.04, 6.26, 23.54], [1.87, 3.4, 23.41], [2.26, 5.29, 24.39], [-7.42, 5.33, 6.93], [0.78, 6.25, 7.84], [-1.33, 3.42, 7.85], [-3.2, 2.35, 7.3], [-2.04, 8.26, 9.11], [-3.97, 11.91, 8.95], [0.05, 9.09, 9.13], [-4.16, 5.28, 9.2], [1.13, 8.34, 11.0], [-1.04, 3.02, 10.96], [1.15, 6.08, 11.0], [-7.4, 5.32, 11.03], [-4.21, 5.33, 12.84], [0.09, 9.11, 12.87], [4.34, 6.07, 12.87], [-2.07, 8.33, 12.89], [-3.11, 11.37, 14.71], [1.13, 6.07, 14.73], [-1.04, 3.04, 14.73], [-3.17, 2.3, 14.76], [-2.04, 8.37, 16.58], [4.34, 6.07, 16.6], [0.09, 9.11, 16.6], [-4.24, 5.29, 16.62], [1.14, 8.33, 18.44], [-1.04, 3.04, 18.47], [1.13, 6.07, 18.47], [-7.42, 5.33, 18.49], [-4.19, 5.31, 20.3], [0.09, 9.09, 20.35], [-8.49, 6.08, 20.33], [-2.08, 8.33, 20.35], [-7.38, 5.3, 22.12], [1.26, 5.92, 22.41], [-1.12, 3.01, 22.21], [1.11, 8.29, 22.24], [-2.12, 8.39, 24.08], [-2.42, 6.16, 23.66], [-4.37, 3.2, 23.94], [-4.37, 5.34, 24.31], [-5.46, 8.4, 46.85], [-7.56, 5.48, 46.86], [0.12, 2.21, 44.94], [-4.63, 5.59, 44.92], [-4.34, 9.97, 45.23], [-2.26, 8.5, 45.1], [2.08, 5.38, 45.09], [-3.3, 2.46, 43.48], [-1.22, 5.36, 43.47], [-3.3, 11.43, 43.34], [-5.38, 8.52, 43.34], [-2.2, 8.46, 41.63], [2.03, 5.42, 41.63], [-2.26, 3.9, 41.64], [-0.18, 2.41, 41.59], [-4.33, 5.4, 41.58], [-5.42, 8.49, 39.88], [-3.26, 11.46, 39.87], [-1.18, 5.39, 39.87], [-3.34, 2.42, 39.87], [-0.1, 2.37, 38.11], [-4.4, 5.44, 38.11], [-4.34, 9.97, 38.11], [-2.24, 8.5, 38.11], [2.07, 5.38, 38.11], [-3.33, 2.42, 36.35], [-1.18, 5.39, 36.35], [-3.26, 11.46, 36.34], [-5.42, 8.49, 36.34], [-2.19, 8.44, 34.59], [2.02, 5.44, 34.59], [-2.26, 3.9, 34.59], [-0.16, 2.43, 34.58], [-4.35, 5.38, 34.59], [-5.42, 8.49, 32.83], [-3.26, 11.46, 32.83], [-1.18, 5.39, 32.82], [-3.34, 2.42, 32.82], [-0.11, 2.29, 31.11], [-4.46, 5.41, 31.15], [-4.36, 9.97, 31.04], [-2.32, 8.43, 31.04], [2.1, 5.45, 31.11], [-3.39, 2.49, 29.33], [-1.17, 5.23, 29.45], [-3.28, 11.42, 29.22], [-5.48, 8.6, 29.23], [-2.13, 8.46, 27.54], [1.98, 5.61, 27.68], [-2.21, 4.02, 27.61], [-0.25, 2.43, 27.74], [-4.15, 5.63, 27.88], [-0.99, 5.54, 26.07], [0.91, 8.29, 25.77]], "largest_force_eV_per_A": 0.015}, "notes_on_the_results": {"warnings": ["Rb₂TeCl₆'s bare levels, and so the dipole, are those of its partly filled plane, and may be far from a real surface's. So may the line-up, where the crystals hardly bond."]}, "run_times": ["structure search with the learned potential PET-MAD and D3 (134 atoms): 264 s on 16 vCPUs (AMD EPYC).", "r²SCAN+rVV10 potentials and edges of a bulk crystal in our DFT code, 2 runs (8 to 9 atoms): 5 to 6 s each on 16 vCPUs (AMD EPYC).", "HSE06 band edges of a bulk crystal in our DFT code, 2 runs (8 to 9 atoms): 7 to 15 s each on 16 vCPUs (AMD EPYC).", "r²SCAN+rVV10 relaxation of a slab in our DFT code, 3 runs (54 to 134 atoms): 54 to 254 s each on 16 vCPUs (AMD EPYC, Intel Xeon).", "r²SCAN+rVV10 single point of a slab in our DFT code, 3 runs (54 to 134 atoms): 41 to 188 s each on 16 vCPUs (AMD EPYC, Intel Xeon)."]}